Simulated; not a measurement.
{"formula": "La2In3Ge3", "space_group": "Pmmm", "property": "Bader charges", "method": {"name": "r²SCAN, with Bader's analysis of the density", "program": "our DFT code", "known_error": "In our tests on over 100 crystals, our DFT code's and VASP's mean charges of an element differed by 0.01 e in the median, and by about 0.3 e at most, in perchlorates, where our DFT code's match a calculation with all the electrons."}, "notes": ["Sites are numbered by element in the order of the structure's list, and are given only where an element's atoms differ by 0.05 e or more.", "A Bader charge is not an oxidation state: in a salt it's usually smaller, and in an alloy it also counts how the atoms share the space.", "Our own script averages the atoms' charges, and gives any maximum of the density on a bond between two like atoms of a non-metal or metalloid to those atoms.", "Electrons between the atoms, as in an electride, count as an atom's unless the density has a maximum there."], "structure": {"cell": {"a": 4.614, "b": 4.819, "c": 8.792}, "sites": [["La", "2q", 0, 0, 0.2606], ["In", "1e", 0, 0.5, 0], ["In", "2t", 0.5, 0.5, 0.261], ["Ge", "1b", 0.5, 0, 0], ["Ge", "1d", 0.5, 0, 0.5], ["Ge", "1g", 0, 0.5, 0.5]], "relaxed_in": "r²SCAN", "starting_structure": "a guess, made by putting other elements into another crystal's structure, and relaxing or resizing it with learned potentials"}, "values": {"mean_charges_e": {"La": 1.32, "In": -0.14, "Ge": -0.74}, "charges_of_unlike_sites_e": {"In1": -0.24, "In2": -0.1, "Ge1": -0.81, "Ge2": -0.73, "Ge3": -0.68}, "mean_basin_volumes_Å3": {"La": 22.1, "In": 25.1, "Ge": 25.3}}, "ground_state": {"method": "r²SCAN", "program": "our DFT code", "energy_above_hull_meV_per_atom": 81, "magnetic_order": "none"}, "run_times": {"this_property": ["Our DFT code, r²SCAN single point with Bader charges (8 atoms, 450 k-points): 35 s on 4 vCPUs (AMD EPYC)."]}}